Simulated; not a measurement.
{"series": "Local modes of an interstitial H paired with another defect, in zinc-blende InP", "what_changes": "the partner, with the pair's charge", "about": "These values are gathered from the members' own records, and the series may have further members that aren't given here. A pair of members is compared in the methods that have both. The methods disagree on it if two put it in opposite orders, each by more than any stated margin, and it's otherwise too close to tell if one is within that margin. Signs are counted likewise. A percentage is null where the mean size is within the margin. Agreement between methods doesn't show that they're right.", "quantities": [{"quantity": "the harmonic wavenumber of the highest local vibrational mode of the defect's light atoms and their neighbours, in cm⁻¹", "methods_and_checks": ["Plane-wave PAW DFT in VASP, by finite displacements, in cells of 64 to 224 sites. Each method relaxes the defect itself, on one fixed lattice. A mode counts as local only outside the host's phonon bands, so a defect with none may still vibrate faster than one whose mode lies in a gap between them. Another method's value is for the mode that is highest in r²SCAN, though it may not be that method's own highest. It's r²SCAN's value times their ratio, which may be from a smaller cell or fewer k-points. A small v is a vacancy. For modes of H, r²SCAN passed a check against 43 measured lines, mostly stretches, in Si, Ge, III–V and II–VI compounds and oxides. Taking the anharmonic fundamental where one is given, it was 3.3% off on average and 12% at worst, and its changes between defects in one host were 15% off, with the right sign in all 61 that were over 3%. Ten of those stretches have only a harmonic value, which was 5% too high on average. With the same anharmonic shifts, HSE06 was about 4% off (mostly too high), PBEsol 6% (mostly too low) and RPBE 3%."], "members": [{"member": "v_In–H_i(-2)", "note": "In r²SCAN it lies 591% above the host's phonon bands. The light atom with the largest share is H (97%), which is nearest to P at 1.42 Å.", "r²SCAN": 2358.0, "HSE06": 2372.0, "PBEsol": 2214.0, "RPBE": 2307.0}, {"member": "v_P–H_i(+2)", "note": "In r²SCAN it lies 297% above the host's phonon bands. The light atom with the largest share is H (99%), which is nearest to In at 1.82 Å.", "r²SCAN": 1356.0, "HSE06": 1382.0, "PBEsol": 1325.0, "RPBE": 1259.0}, {"member": "v_P–H_i(0)", "note": "In r²SCAN it lies 173% above the host's phonon bands. The light atom with the largest share is H (99%), which is nearest to In at 2.00 Å and In at 2.01 Å. It's sensitive to the cell's size.", "r²SCAN": 932.0, "PBEsol": 908.0, "RPBE": 963.0}, {"member": "H_i–H_i(0)", "note": "In r²SCAN it lies 1120% above the host's phonon bands. The light atom with the largest share is H (50%), which is nearest to H at 0.75 Å.", "r²SCAN": 4163.0, "HSE06": 4146.0, "PBEsol": 3846.0, "RPBE": 4076.0}, {"member": "Be_In–H_i(0)", "note": "In r²SCAN it lies 582% above the host's phonon bands. The light atom with the largest share is H (97%), which is nearest to P at 1.42 Å.", "r²SCAN": 2328.0, "HSE06": 2360.0, "PBEsol": 2191.0, "RPBE": 2247.0}, {"member": "B_In–H_i(+1)", "note": "In r²SCAN it lies 584% above the host's phonon bands. The light atom with the largest share is H (97%), which is nearest to P at 1.42 Å.", "r²SCAN": 2334.0, "HSE06": 2360.0, "PBEsol": 2174.0, "RPBE": 2251.0}, {"member": "B_In–H_i(-1)", "note": "In r²SCAN it lies 604% above the host's phonon bands. The light atom with the largest share is H (92%), which is nearest to B at 1.21 Å.", "r²SCAN": 2404.0, "HSE06": 2413.0, "PBEsol": 2298.0, "RPBE": 2364.0}, {"member": "C_P–H_i(0)", "note": "In r²SCAN it lies 732% above the host's phonon bands. The light atom with the largest share is H (93%), which is nearest to C at 1.11 Å.", "r²SCAN": 2841.0, "HSE06": 2899.0, "PBEsol": 2776.0, "RPBE": 2828.0}, {"member": "N_P–H_i(+1)", "note": "In r²SCAN it lies 876% above the host's phonon bands. The light atom with the largest share is H (94%), which is nearest to N at 1.03 Å.", "r²SCAN": 3332.0, "HSE06": 3408.0, "PBEsol": 3242.0, "RPBE": 3280.0}, {"member": "N_P–H_i(0)", "note": "In r²SCAN it lies 795% above the host's phonon bands. The light atom with the largest share is H (93%), which is nearest to N at 1.04 Å.", "r²SCAN": 3053.0, "HSE06": 3180.0, "PBEsol": 3001.0, "RPBE": 3038.0}, {"member": "O_P–H_i(+2)", "note": "In r²SCAN it lies 959% above the host's phonon bands. The light atom with the largest share is H (94%), which is nearest to O at 0.97 Å. Its form may be metastable in r²SCAN.", "r²SCAN": 3615.0, "HSE06": 3696.0, "PBEsol": 3466.0}, {"member": "Mg_In–H_i(0)", "note": "In r²SCAN it lies 624% above the host's phonon bands. The light atom with the largest share is H (97%), which is nearest to P at 1.41 Å and Mg at 2.05 Å.", "r²SCAN": 2471.0, "HSE06": 2491.0, "PBEsol": 2359.0, "RPBE": 2427.0}, {"member": "Si_In–H_i(0)", "note": "In r²SCAN it lies 461% above the host's phonon bands. The light atom with the largest share is H (97%), which is nearest to Si at 1.52 Å.", "r²SCAN": 1915.0, "HSE06": 1913.0, "PBEsol": 1784.0, "RPBE": 1841.0}, {"member": "P_In–H_i(+1)", "note": "In r²SCAN it lies 584% above the host's phonon bands. The light atom with the largest share is H (97%), which is nearest to P at 1.42 Å.", "r²SCAN": 2335.0, "HSE06": 2347.0, "PBEsol": 2185.0, "RPBE": 2243.0}, {"member": "S_P–H_i(0)", "note": "In r²SCAN it lies 291% above the host's phonon bands. The light atom with the largest share is H (99%), which is nearest to In at 1.87 Å. Its form may be metastable in r²SCAN.", "r²SCAN": 1335.0, "HSE06": 1359.0, "PBEsol": 1274.0, "RPBE": 1258.0}, {"member": "Se_P–H_i(0)", "note": "In r²SCAN it lies 289% above the host's phonon bands. The light atom with the largest share is H (99%), which is nearest to In at 1.87 Å.", "r²SCAN": 1327.0, "HSE06": 1334.0, "PBEsol": 1264.0, "RPBE": 1263.0}, {"member": "Cd_In–H_i(0)", "note": "In r²SCAN it lies 604% above the host's phonon bands. The light atom with the largest share is H (97%), which is nearest to P at 1.41 Å and Cd at 2.12 Å.", "r²SCAN": 2403.0, "HSE06": 2453.0, "PBEsol": 2283.0, "RPBE": 2364.0}, {"member": "Sn_In–H_i(0)", "note": "In r²SCAN it lies 549% above the host's phonon bands. The light atom with the largest share is H (97%), which is nearest to P at 1.44 Å.", "r²SCAN": 2216.0, "HSE06": 2234.0, "PBEsol": 2069.0, "RPBE": 2129.0}], "agreement": {"margin": 10.0, "all methods": {"on_each_member's_sign": {"agree": 18, "disagree": 0}, "on_each_pair's_order": {"agree": 146, "disagree": 2, "too_close_to_tell": 5}}, "PBEsol against r²SCAN": {"on_each_member's_sign": {"agree": 18, "disagree": 0}, "on_each_pair's_order": {"agree": 148, "disagree": 0, "too_close_to_tell": 5}, "mean_difference": -114.0, "mean_absolute_difference_as_percent_of_the_mean_size": 4.8, "mean_absolute_difference_in_changes_between_members_as_percent_of_their_mean_size": 7.5}, "HSE06 against r²SCAN": {"on_each_member's_sign": {"agree": 17, "disagree": 0}, "on_each_pair's_order": {"agree": 131, "disagree": 0, "too_close_to_tell": 5}, "mean_difference": 33.0, "mean_absolute_difference_as_percent_of_the_mean_size": 1.4, "mean_absolute_difference_in_changes_between_members_as_percent_of_their_mean_size": 4.4}, "RPBE against r²SCAN": {"on_each_member's_sign": {"agree": 17, "disagree": 0}, "on_each_pair's_order": {"agree": 129, "disagree": 0, "too_close_to_tell": 7}, "mean_difference": -56.8, "mean_absolute_difference_as_percent_of_the_mean_size": 2.6, "mean_absolute_difference_in_changes_between_members_as_percent_of_their_mean_size": 4.3}}}]}